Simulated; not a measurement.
{"material": "Fm-3m CaF₂(110) on R-3m CaCN₂(01-12)", "family": "junctions of semiconductors and insulators", "design": {"substrate": "CaCN2", "film": "CaF2", "fit": 1}, "method": "One abrupt interface between two stoichiometric slabs in vacuum, at 0 K, with the film strained to the substrate. Indices are on the axes of each space group's standard setting. Each crystal was relaxed beforehand in r²SCAN+rVV10 in VASP. The learned potential PET-MAD ranked its faces and endings, and with D3 chose the arrangement, and but for magnetic metals and some other magnets set the film's thinning and inner displacements and each slab's far face, which DFT holds as they are. r²SCAN+rVV10 in our DFT code (PAW, 480 eV, dipole correction) relaxed up to 6 Å on each side of the interface, and the same atoms of each slab alone, for up to three pairs of endings. The values are those of the pair with the highest work of separation less the cost of its two cuts, which is the potential's less what the bare slabs gain in DFT. Band edges are those of the unstrained bulk crystals in HSE06, plus any spin–orbit shift from r²SCAN in VASP, lined up by the atoms' potentials in each slab's middle, and followed to the interface along any field there.", "check_against_measurements": {"summary": "The valence offsets were compared with published measurements on 103 pairs, whatever face was measured, and the conduction offsets on 40, many of them derived from measured gaps. They were 0.91 and 0.93 eV off (root mean square). Half of the valence offsets were within 0.38 eV, but 19 missed by over 1 eV, and the worst by 3.9 eV. Sorted afterwards, those with a face that is said to be made neutral by a partly filled plane, or with a warning of a field, did no better than predicting no change, and those with a gap of over 6 eV were about 1.2 eV off. The work and the dipole are unchecked. About a fifth of the library was added after this comparison: most of its magnets, ordered alloys and semimetals, every crystal of over 24 atoms, and those with Pr, Nd or a noble gas.", "properties": {"valence offset": {"bar": "missed, with a mean error in a change of 0.92 eV, against a bar of 0.35 and 1.76 for predicting no change", "least_change_taken_as_resolved": "0.95 eV"}, "conduction offset": {"bar": "missed, with a mean error in a change of 0.70 eV, against a bar of 0.35 and 1.42 for predicting no change", "least_change_taken_as_resolved": "0.95 eV"}}}, "known_limit": "Our DFT code often warns that a k-mesh, which is shifted off Γ, lacks the crystal's symmetry. For 107 bulk crystals with that warning, the HSE06 gaps were within 0.1 eV of VASP's. Its effect on the slabs is untested.", "warnings": ["Nothing tests how far the two crystals would react in time, or whether this interface could be grown. Other faces, endings or oxygen contents can give very different values."], "substrate": {"formula": "CaCN2", "space_group": "R-3m", "lattice_lengths_A": [3.667, 3.667, 14.834], "face": "(01-12)", "cells_in_the_ending": 1, "outer_planes_before_relaxing": "N, CaC at 0.5 Å, N at 1.0 Å, N at 2.9 Å", "on_the_relaxed_bare_face": "each element's outermost atom lies at a depth of 0.0 Å for N, 0.4 Å for C and 0.4 Å for Ca", "hse06_gap_eV": 4.85, "r2scan_rvv10_gap_without_spin_orbit_coupling_eV": 3.92, "spin_orbit_coupling_included": false, "bare_ionisation_energy_eV": 5.4, "bare_electron_affinity_eV": 0.55}, "film": {"formula": "CaF2", "space_group": "Fm-3m", "lattice_lengths_A": [5.427, 5.427, 5.427], "face": "(110)", "cells_in_the_ending": 1, "outer_planes_before_relaxing": "CaF₂, CaF₂ at 1.9 Å", "on_the_relaxed_bare_face": "each element's outermost atom lies at a depth of 0.0 Å for F and 0.2 Å for Ca", "note": "The lattice lengths are the unstrained crystal's, and the bare levels the strained film's.", "hse06_gap_eV": 9.49, "r2scan_rvv10_gap_without_spin_orbit_coupling_eV": 7.94, "spin_orbit_coupling_included": false, "bare_ionisation_energy_eV": 8.88, "bare_electron_affinity_eV": -0.62}, "fit": "1 cell of CaF₂(110) on 1 of CaCN₂(01-12), with [1-10] along [2-1-10], in 19.7 Å² and 58 atoms; the film is strained by −0.9% and −4.4% in the plane and +2.8% along its normal", "values": {"valence_offset_eV": -4.78, "conduction_offset_eV": -0.14, "work_of_separation_J_per_m2": 1.15, "shortest_distance_across_A": 2.42, "interface_dipole_eV": -1.31, "alignment": "between types I and II, as the two conduction edges are nearly level"}, "standard_errors": {}, "definitions": {"valence_offset_eV": "The film's valence edge less the substrate's.", "conduction_offset_eV": "The film's conduction edge less the substrate's.", "work_of_separation_J_per_m2": "The energy to part the interface into two relaxed slabs, with the film still strained.", "shortest_distance_across_A": "The shortest distance between an atom of the substrate and one of the film.", "interface_dipole_eV": "How far joining raises the film's levels against the substrate's, from where a common vacuum level puts them."}, "search": ["the learned potential PET-MAD, with D3's dispersion, relaxed 32 placings, and has a work of separation of 1.19 J/m² for this one", "CaCN₂ ends, before relaxing and in one cell of its face, in N, CaC at 0.5 Å, N at 1.0 Å, N at 2.9 Å", "CaF₂ ends, before relaxing and in one cell of its face, in CaF₂, CaF₂ at 1.9 Å"], "other_endings": [], "bonding": "shortest distance across 2.42 Å (Ca–N, the film's atom first); contacts within 1.17 times their covalent radii and 0.7 Å of both atoms' shortest: Ca–N 5.1 per nm² at 2.42 Å, F–Ca 10.1 per nm² at 2.50–2.67 Å, Ca–C 5.1 per nm² at 2.68 Å", "structure": {"cell_A": [[3.667, 0.0, 0.0], [0.0, 5.379, 0.0], [0.0, 0.0, 51.2]], "symbols": "N Ca C N N Ca C N N Ca C N N Ca C N N Ca C N N Ca C N N Ca C N Ca F F Ca F F Ca F F Ca F F Ca F F Ca F F Ca F F Ca F F Ca F F Ca F F", "substrate_atoms": 28, "positions_from_the_learned_potential_A": [[1.84, 1.68, 6.57], [0.0, 3.15, 7.01], [1.84, 0.52, 6.93], [1.84, 4.72, 7.32], [3.67, 2.97, 9.41], [1.84, 4.52, 9.83], [0.0, 1.83, 9.87], [0.0, 0.7, 10.33], [1.83, 4.2, 12.29], [0.0, 0.38, 12.77], [1.83, 3.07, 12.77], [1.83, 1.94, 13.26], [0.0, 0.07, 15.21], [1.83, 1.63, 15.69], [0.0, 4.32, 15.69], [3.67, 3.19, 16.18], [1.83, 1.32, 18.13], [0.0, 2.88, 18.61], [1.83, 0.19, 18.61], [1.83, 4.44, 19.1], [3.66, 2.55, 21.05], [1.83, 4.15, 21.54], [3.66, 1.43, 21.56], [3.66, 0.31, 22.05], [1.82, 3.82, 23.95], [3.66, 5.29, 24.62], [1.82, 2.63, 24.26], [1.82, 1.48, 24.66], [3.66, 5.02, 44.44], [1.82, 3.71, 44.63], [1.83, 0.95, 44.63], [1.82, 2.33, 42.71], [3.66, 0.96, 42.6], [3.66, 3.7, 42.61], [3.66, 5.02, 40.64], [1.82, 3.64, 40.66], [1.82, 1.02, 40.66], [1.82, 2.33, 38.68], [3.66, 0.96, 38.68], [3.66, 3.71, 38.68], [3.66, 5.02, 36.71], [1.82, 3.64, 36.71], [1.82, 1.02, 36.71], [1.82, 2.33, 34.74], [3.66, 0.96, 34.74], [3.66, 3.71, 34.74], [3.66, 5.02, 32.77], [1.82, 3.64, 32.77], [1.82, 1.02, 32.77], [1.82, 2.33, 30.83], [3.66, 0.95, 30.78], [3.66, 3.7, 30.76], [3.66, 5.03, 28.79], [1.82, 3.66, 28.78], [1.82, 1.03, 28.84], [1.82, 2.31, 26.95], [3.66, 0.93, 26.86], [3.66, 3.71, 26.64]], "relaxed_positions_A": [[1.84, 1.68, 6.57], [0.0, 3.15, 7.01], [1.84, 0.52, 6.93], [1.84, 4.72, 7.32], [3.67, 2.97, 9.41], [1.84, 4.52, 9.83], [0.0, 1.83, 9.87], [0.0, 0.7, 10.33], [1.83, 4.2, 12.29], [0.0, 0.38, 12.77], [1.83, 3.07, 12.77], [1.83, 1.94, 13.26], [0.0, 0.07, 15.21], [1.83, 1.63, 15.69], [0.0, 4.32, 15.69], [3.67, 3.19, 16.18], [1.83, 1.32, 18.13], [0.0, 2.88, 18.61], [1.83, 0.19, 18.61], [1.83, 4.44, 19.1], [3.66, 2.58, 21.07], [1.83, 4.17, 21.51], [3.66, 1.45, 21.55], [3.66, 0.32, 22.03], [1.83, 3.86, 23.93], [3.66, 5.34, 24.53], [1.83, 2.67, 24.22], [1.83, 1.51, 24.6], [3.66, 5.02, 44.36], [1.83, 3.7, 44.56], [1.83, 0.95, 44.55], [1.83, 2.33, 42.63], [3.66, 0.96, 42.53], [3.66, 3.7, 42.53], [3.66, 5.02, 40.56], [1.83, 3.64, 40.59], [1.83, 1.02, 40.59], [1.83, 2.33, 38.61], [3.66, 0.95, 38.61], [3.66, 3.7, 38.61], [3.66, 5.02, 36.64], [1.83, 3.64, 36.64], [1.83, 1.01, 36.64], [1.83, 2.33, 34.67], [3.66, 0.95, 34.67], [3.66, 3.7, 34.67], [3.66, 5.02, 32.69], [1.83, 3.64, 32.69], [1.83, 1.01, 32.69], [1.83, 2.33, 30.74], [3.66, 0.95, 30.73], [3.66, 3.7, 30.72], [3.66, 5.02, 28.72], [1.83, 3.66, 28.76], [1.83, 1.02, 28.79], [1.83, 2.33, 26.88], [3.66, 0.95, 26.82], [3.66, 3.72, 26.65]], "largest_force_eV_per_A": 0.056}, "notes_on_the_results": {"warnings": ["In the slab of CaF₂, the elements' potentials have shifted from the bulk's by amounts that differ by 0.26 eV, and their mean places its edges."]}, "run_times": ["structure search with the learned potential PET-MAD and D3 (58 atoms): 173 s on 16 vCPUs (AMD EPYC).", "r²SCAN+rVV10 potentials and edges of a bulk crystal in our DFT code, 2 runs (3 to 4 atoms): 5 to 9 s each on 16 vCPUs (AMD EPYC, Intel Xeon).", "HSE06 band edges of a bulk crystal in our DFT code, 2 runs (3 to 4 atoms): 5 to 8 s each on 16 vCPUs (Intel Xeon).", "r²SCAN+rVV10 relaxation of a slab in our DFT code, 3 runs (28 to 58 atoms): 33 to 136 s each on 16 vCPUs (AMD EPYC, Intel Xeon).", "r²SCAN+rVV10 single point of a slab in our DFT code, 3 runs (28 to 58 atoms): 17 to 38 s each on 16 vCPUs (AMD EPYC, Intel Xeon)."]}